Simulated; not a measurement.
{"formula": "Li6OCl4", "space_group": "R-3c", "property": "effective masses", "method": {"name": "r²SCAN without spin–orbit coupling or phonons, as the bare bands' conductivity masses, averaged over each edge's carriers at 300 K", "program": "The DFT code and BoltzTraP2 26.3.1", "known_error": "In our tests against HSE06 with spin–orbit coupling, r²SCAN's mean masses were 8% off for the electrons of 12 semiconductors and 13% off for the holes of nine, which were mostly too light."}, "notes": ["A carrier's mass is the harmonic mean over directions.", "The distance to the next band is the least at one k-point, among the states within 0.1 eV of the edge.", "Values are capped at 50 mₑ. A heavier mass is only rough, and the interpolation's noise can make it far too light.", "Coordinates of k are in the reciprocal axes of the conventional cell.", "The remaining notes are on the crystal's structure and ground state.", "The gap in r²SCAN is typically 20 to 30% too narrow, by our tests."], "structure": {"cell": {"a": 9.797, "c": 12.017}, "sites": [["Li", "36f", 0.0339, 0.1701, 0.4075], ["O", "6b", 0, 0, 0], ["Cl", "6a", 0, 0, 0.25], ["Cl", "18e", 0.3534, 0, 0.25]], "relaxed_in": "r²SCAN", "starting_structure": "a guess, made by putting other elements into another crystal's structure, and relaxing or resizing it with learned potentials"}, "values": {"electron_mass_mₑ": 0.51, "electron_masses_by_direction_mₑ": {"in the ab plane": 0.58, "along c": 0.42}, "electron_density_of_states_mass_mₑ": 0.51, "effective_density_of_conduction_states_at_300_K_per_cm3": 9.2e+18, "conduction_bottom_at": "Γ", "distance_to_the_next_conduction_band_eV": 1.44, "hole_mass_mₑ": 1.5, "hole_masses_by_direction_mₑ": {"in the ab plane": "over 50", "along c": 0.49}, "hole_density_of_states_mass_mₑ": 11, "effective_density_of_valence_states_at_300_K_per_cm3": 9.4e+20, "valence_top_at": "zone-boundary point k = (0, 0.5, 1)", "distance_to_the_next_valence_band_eV": 0.45}, "ground_state": {"method": "r²SCAN", "program": "dft", "energy_above_hull_meV_per_atom": 48, "magnetic_order": "none"}, "notes_on_the_results": {"notes": ["Holes, whose edge lies at the zone-boundary point k = (0, 0.5, 1): 470 mₑ in the ab plane and 0.49 along c, with a harmonic mean of 1.47. Their density-of-states mass, with all bands and valleys, is 11.2 mₑ. At the edge's own wavevector, the next band lies 0.57 eV lower. Among the states within 0.1 eV of the edge, that vertical distance falls to about 0.45 eV."]}, "run_times": {"this_property": ["r²SCAN single point with band energies, 5 runs (22 atoms, 32 k-points): from 6 s (bands at 180 k-points) to 38 s (bands at 320 k-points) on 16 vCPUs, summing to 68 s.", "BoltzTraP2, band interpolation and Boltzmann transport (22 atoms, 3 bands, 420 irreducible k-points): 3 s on 4 vCPUs (AMD EPYC).", "Together these used 18 vCPU-minutes."]}}